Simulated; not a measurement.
{"film": "amorphous In–Ga–Zn oxide (In:Ga:Zn = 10:1:1)", "defect": "one H in an oxygen vacancy", "series": "Single H atoms in oxygen vacancies in amorphous In–Ga–Zn oxide (In:Ga:Zn = 10:1:1), from site to site", "method": "Plane-wave PAW DFT in our DFT code, at the one k-point (¼, ¼, ¼) and at the film's own fixed lattice. r²SCAN found the structures, with the middle of a smooth cutoff at 330 eV in the searches and then at 540 eV. HSE06, DD-PBE0 and HISS are single points at those structures, at 510 eV. DD-PBE0 has 1/ε∞ = 0.25 of exact exchange, by the film's calculated ε∞, and HISS is a double range-separated hybrid. An even number of electrons was relaxed without spin, and then tested for a lower magnetic state in r²SCAN, but in the hybrids only at saddles with a narrow gap. \"HSE06, relaxed\" is no single point, but has each structure converged again in HSE06. At each charge DFT relaxed starting structures about the site, and for a full shell that stayed there a learned potential proposed more. The lowest form at the site was taken, which needn't be the lowest in the cell. Where hops were searched, it then settled, step by step, into any lower minimum that it reaches with its electrons kept, either over less than 0.2 eV or, if that minimum is no hop away, by a way no higher than its lowest hop. Values are for the settled form unless they say otherwise. Only forms with the H on metal were searched, and a hydroxyl beside trapped electrons may lie lower. Further electrons count as the defect's if a metal within 4.2 Å of the H has a good share of them, so their trap may be a new bond beside it. Some starts at −1 moved metals or an O by 1 to 3 Å to make room for one, and how fast such a form arises is unknown. The learned potential followed up only the first round of those starts, and only where that gave a new or lower form. A hop moves an O or H by over 1.5 Å to another site, or changes what an H is bonded to. It keeps any trapped electrons at every minimum and saddle on its way, and in r²SCAN has a barrier back of at least 0.15 eV. Its barrier is r²SCAN's highest saddle over the start, with no zero-point energy or correction for images. Where it has several, those within 0.1 eV of that one were tested too, and some lower ones, as where its prefactor is large. Its rate adds the waiting time over any of them that lengthens the wait by a quarter or more in some method. An untested one may still be the slowest. A rate is along that one way, and counts no time in any minimum but the start. A hop's end may fall further. A single hop may be undone, so these aren't the activation energies of diffusion. Climbing-image nudged elastic bands (NEBs) ran towards the likeliest neighbouring minima. A saddle was sought at each hump, and any that converged was relaxed down both sides, until saddles, or NEBs with no hump, joined the two ends, or a few rounds had run. The lowest hops found are given, with each sort of end in turn. Rates are from harmonic transition-state theory with quantum modes and no thermal expansion, times Skodje and Truhlar's tunnelling factor for a parabolic barrier. A prefactor is one saddle's rate divided by exp(−barrier/kT), so it includes the zero-point energy, which the barrier leaves out. Every method's rate has r²SCAN's prefactor, in which any other mode within 15 cm⁻¹ of zero counts as 15. The modes are the whole cell's, at the lower cutoff. Structures and charges are r²SCAN's. In, Ga and Zn count as bonded to O within 2.65, 2.35 and 2.5 Å, and to H within 2.45, 2.2 and 2.25. A bond to O is broken or made if it passes that by 0.15 Å on both sides. Coordinates are in Å from the O, the vacant site, the H or the middle of two H.", "film's_making": "The film is modelled by 7 cubic, periodic and stoichiometric cells of 177 atoms, with no surface and no hydrogen of their own. A learned potential cooled each from a melt, at 30 K/ps from 1,900 to 700 K, at no pressure. Most compositions were cooled more slowly, but those like this one then tend to crystallise. 1 more of this film's cells was dropped for beginning to crystallise. r²SCAN relaxed the cells to zero pressure, though a cube keeps a shear stress of about 1 GPa, and aged them: it put a vacancy (neutral, and +2) or a proton at each O, or a hydride beside each metal atom, relaxed, undid that and relaxed again, and kept any form that was over 0.04 eV lower with no O–O or metal–metal bond. A wider search can still find lower ones. A sputtered or ALD film isn't made so, and its structure may differ.", "known_errors": "At 34 sites r²SCAN's search was repeated with twice the effort and another seed. Of their 50 lowest barriers, 37 stayed within 0.05 eV. The rest moved by a median of 24%, and three several-fold, mostly as the defect began in another form. At the full cutoff and with opposite finite differences, 12 hops' r²SCAN prefactors moved by 0.08 of a decade (root mean square; 20%), but the harmonic approximation itself wasn't tested. Converged again in cells eight times as large, in r²SCAN at the lower cutoff, 61 barriers moved by 0.10 eV (root mean square; 12% of their mean), and most where the defect rearranges the film widely. Nine more had saddles whose filled level lay over r²SCAN's conduction edge or within 0.3 eV of it, and at least four of those ionised. Even with their electrons kept at the defect, the nine fell by 25% on average (17% in HSE06 at those structures), and two by over 75%. At the same structures, 31 r²SCAN barriers differed in VASP by 0.05 eV (root mean square; 6%). Against the RPA at the same structures, 36 barriers of defects with H were on average 12% lower in r²SCAN, and 7 to 8% in HSE06 and DD-PBE0, while HISS's scattered by 12%. For 24 of bare vacancies, the root mean square difference was 5% in HSE06 and DD-PBE0, 10% in r²SCAN and 14% in HISS.", "lab_check": "We found no measured barrier or rate that is known to be this defect's, so these values are unchecked. Models of films' anneals and transistors' drift that were built on like calculations have missed their tests against measurements.", "cell": {"atoms": "In60 Ga6 Zn6 O105", "side_Å": 13.34, "film's_density_g/cm³": 6.57}, "site": "cell 1, site 141 (In4), an O that was chosen at random, apart from its cell's others", "charges": [{"charge": "+1", "start": {"vacant_O_site_in_the_perfect_film": {"its_metals_(and_how_many_O_each_has)": "In at 2.15 Å (5 O), In at 2.15 Å (5 O), In at 2.21 Å (6 O), In at 2.21 Å (6 O)", "Bader_charge_e": -1.3, "electron's_potential_energy_over_the_mean_at_O_eV": -0.6}, "hydrogen_is": "H on metal", "hydrogen": [{"nearest_O_Å": 2.694, "its_metals": "In at 1.96 Å (4 O), In at 2.26 Å (5 O), In at 2.35 Å (5 O)", "Bader_charge_e": -0.51}]}, "search": "36 relaxations at neighbouring places, 25 NEBs and 34 saddles", "hops": [{"hop": "from H on metal to a hydroxyl", "saddles_on_the_way": 1, "H_moves_Å": [2.0], "film's_change": {"furthest_move": "O by 1.14 Å", "move_over_0.5_Å": "1 O", "bonds_broken": "2 In–O", "bonds_made": "1 In–O"}, "saddle": {"its_unstable_mode_moves_most": "H", "hydrogen": [{"nearest_O_Å": 1.387, "next_O_Å": 2.6, "between_those_O_Å": 2.9, "nearest_O's_metals": "In at 2.23 Å (6 O), In at 2.25 Å (5 O), In at 2.28 Å (5 O), In at 2.41 Å (6 O)", "its_metals": "In at 2.08 Å (5 O), In at 2.17 Å (4 O)", "Bader_charge_e": -0.06}], "atoms_within_3.5_Å_of_the_moving_H_xyz": "H 0.00 0.00 0.00; O 0.04 1.23 -0.64; In 1.98 0.57 0.30; In 0.15 -2.16 -0.15; In -1.72 0.53 -1.80; O -2.56 0.34 0.28; In -1.57 0.36 2.18; O -1.64 -1.60 -1.49; O -0.55 2.25 1.96; O 3.02 -0.87 -0.76; In -0.39 3.34 0.12; In -2.85 -1.91 0.23; O 1.57 0.14 -3.12", "imaginary_wavenumber_cm⁻¹": 1431}, "end": {"hydrogen_is": "a hydroxyl", "hydrogen": [{"nearest_O_Å": 0.97, "next_O_Å": 2.45, "between_those_O_Å": 2.8, "nearest_O's_metals": "In at 2.16 Å (6 O), In at 2.22 Å (5 O), In at 2.27 Å (6 O)", "Bader_charge_e": 0.51}], "trapped_electrons": {"of_the_highest_filled_level": "In with 4 O has 13% (and gains 0.53 e), In with 4 O has 12% (and gains 0.58 e)", "closest_of_those_metals": "In–In at 3.05 Å, against 3.42 in the perfect film"}}, "end_over_the_start_eV": {"r²SCAN": 0.46, "HSE06": 0.34, "DD-PBE0": 0.35, "HISS": 0.43, "HSE06, relaxed": 0.33}, "barrier_eV": {"r²SCAN": 1.39, "HSE06": 1.4, "DD-PBE0": 1.42, "HISS": 1.64, "HSE06, relaxed": 1.4}, "barrier's_range_across_methods": {"eV": 0.25, "percent_of_their_mean": 17}, "zero-point_change_eV": -0.06, "rates": {"100 °C": {"prefactor_THz": 1000.0, "log10_of_the_rate_per_second": {"r²SCAN": -3.8, "HSE06": -3.9, "DD-PBE0": -4.1, "HISS": -7.1, "HSE06, relaxed": -3.9}, "range_in_decades": 3.3, "H's_rate_over_D's": 5.0}, "250 °C": {"prefactor_THz": 260.0, "log10_of_the_rate_per_second": {"r²SCAN": 1.0, "HSE06": 0.9, "DD-PBE0": 0.8, "HISS": -1.3, "HSE06, relaxed": 1.0}, "range_in_decades": 2.4, "H's_rate_over_D's": 2.1}, "400 °C": {"prefactor_THz": 170.0, "log10_of_the_rate_per_second": {"r²SCAN": 3.8, "HSE06": 3.7, "DD-PBE0": 3.6, "HISS": 2.0, "HSE06, relaxed": 3.8}, "range_in_decades": 1.8, "H's_rate_over_D's": 1.8}}}, {"hop": "from H on metal to a hydroxyl", "saddles_on_the_way": 1, "H_moves_Å": [3.18], "film's_change": {"furthest_move": "In by 0.44 Å", "bonds_broken": "1 In–O"}, "saddle": {"its_unstable_mode_moves_most": "H", "hydrogen": [{"nearest_O_Å": 1.652, "its_metals": "In at 1.98 Å (4 O), In at 1.98 Å (5 O)", "Bader_charge_e": -0.16}], "atoms_within_3.5_Å_of_the_moving_H_xyz": "H 0.00 0.00 0.00; O 0.39 0.59 -1.49; In -0.86 -1.58 0.82; In 0.86 1.23 1.30; O -1.00 2.18 0.43; O -0.12 -2.63 -0.74; In 0.54 -1.38 -2.31; O 2.68 0.14 0.60; O -2.64 -0.90 -0.34; In -2.68 1.25 -0.62; In 2.63 0.97 -1.30; O 1.72 2.63 -0.27; O 0.62 -2.22 2.25; In -0.04 2.95 -1.41", "imaginary_wavenumber_cm⁻¹": 1019}, "end": {"hydrogen_is": "a hydroxyl", "hydrogen": [{"nearest_O_Å": 0.967, "next_O_Å": 2.16, "between_those_O_Å": 2.87, "nearest_O's_metals": "In at 2.22 Å (6 O), In at 2.41 Å (6 O), In at 2.44 Å (6 O)", "Bader_charge_e": 0.53}], "trapped_electrons": {"of_the_highest_filled_level": "In with 4 O has 14% (and gains 0.54 e), In with 4 O has 14% (and gains 0.46 e)", "closest_of_those_metals": "In–In at 3.02 Å, against 3.42 in the perfect film"}}, "end_over_the_start_eV": {"r²SCAN": -0.57, "HSE06": -0.69, "DD-PBE0": -0.68, "HISS": -0.56, "HSE06, relaxed": -0.68}, "barrier_eV": {"r²SCAN": 1.44, "HSE06": 1.52, "DD-PBE0": 1.53, "HISS": 1.74, "HSE06, relaxed": 1.51}, "barrier's_range_across_methods": {"eV": 0.3, "percent_of_their_mean": 19}, "zero-point_change_eV": -0.04, "rates": {"100 °C": {"prefactor_THz": 65.0, "log10_of_the_rate_per_second": {"r²SCAN": -5.6, "HSE06": -6.7, "DD-PBE0": -6.9, "HISS": -9.6, "HSE06, relaxed": -6.6}, "range_in_decades": 4.0, "H's_rate_over_D's": 2.0}, "250 °C": {"prefactor_THz": 41.0, "log10_of_the_rate_per_second": {"r²SCAN": -0.2, "HSE06": -1.0, "DD-PBE0": -1.1, "HISS": -3.1, "HSE06, relaxed": -0.9}, "range_in_decades": 2.9, "H's_rate_over_D's": 1.6}, "400 °C": {"prefactor_THz": 35.0, "log10_of_the_rate_per_second": {"r²SCAN": 2.8, "HSE06": 2.2, "DD-PBE0": 2.1, "HISS": 0.6, "HSE06, relaxed": 2.2}, "range_in_decades": 2.2, "H's_rate_over_D's": 1.5}}}, {"hop": "from H on metal to a hydroxyl", "saddles_on_the_way": 1, "H_moves_Å": [3.19], "film's_change": {"furthest_move": "O by 0.65 Å", "move_over_0.5_Å": "1 O"}, "saddle": {"its_unstable_mode_moves_most": "H", "hydrogen": [{"nearest_O_Å": 1.489, "its_metals": "In at 1.88 Å (4 O), In at 1.98 Å (5 O)", "Bader_charge_e": -0.09}], "atoms_within_3.5_Å_of_the_moving_H_xyz": "H 0.00 0.00 0.00; O 1.46 0.21 -0.20; In -1.34 -1.26 0.35; In 0.33 1.75 0.86; O 0.22 -1.87 1.77; O -0.54 -2.20 -1.27; In 2.20 -1.08 1.24; O 0.10 1.22 -2.54; O 1.28 0.51 2.54; O -1.39 2.54 -0.16; In 0.13 -0.89 -2.81; In 2.17 1.36 -1.82; O -3.07 -0.50 -0.88; O 1.31 3.01 -0.73", "imaginary_wavenumber_cm⁻¹": 1167}, "end": {"hydrogen_is": "a hydroxyl", "hydrogen": [{"nearest_O_Å": 1.027, "next_O_Å": 1.54, "between_those_O_Å": 2.57, "nearest_O's_metals": "In at 2.12 Å (6 O), In at 2.17 Å (6 O), In at 2.24 Å (5 O)", "Bader_charge_e": 0.61}], "trapped_electrons": {"of_the_highest_filled_level": "In with 4 O has 18% (and gains 0.63 e), In with 5 O has 11% (and gains 0.33 e)", "closest_of_those_metals": "In–In at 3.10 Å, against 3.42 in the perfect film"}}, "end_over_the_start_eV": {"r²SCAN": -0.24, "HSE06": -0.35, "DD-PBE0": -0.33, "HISS": -0.18, "HSE06, relaxed": -0.36}, "barrier_eV": {"r²SCAN": 1.65, "HSE06": 1.71, "DD-PBE0": 1.73, "HISS": 1.95, "HSE06, relaxed": 1.7}, "barrier's_range_across_methods": {"eV": 0.3, "percent_of_their_mean": 17}, "zero-point_change_eV": -0.03, "rates": {"100 °C": {"prefactor_THz": 51.0, "log10_of_the_rate_per_second": {"r²SCAN": -8.6, "HSE06": -9.4, "DD-PBE0": -9.6, "HISS": -12.7, "HSE06, relaxed": -9.3}, "range_in_decades": 4.1, "H's_rate_over_D's": 2.3}, "250 °C": {"prefactor_THz": 28.0, "log10_of_the_rate_per_second": {"r²SCAN": -2.4, "HSE06": -3.0, "DD-PBE0": -3.2, "HISS": -5.4, "HSE06, relaxed": -3.0}, "range_in_decades": 2.9, "H's_rate_over_D's": 1.7}, "400 °C": {"prefactor_THz": 23.0, "log10_of_the_rate_per_second": {"r²SCAN": 1.0, "HSE06": 0.6, "DD-PBE0": 0.4, "HISS": -1.3, "HSE06, relaxed": 0.6}, "range_in_decades": 2.3, "H's_rate_over_D's": 1.5}}}]}], "note_on_the_runs": "A run of rough relaxations has up to four, with the time of all and the steps of the longest.", "run_times": ["rough r²SCAN relaxations of a search, in our DFT code, 9 runs (177 atoms): 367 to 593 s each on 8 vCPUs (AMD EPYC).", "rough r²SCAN bands, with their saddles and descents, in our DFT code, 25 runs (177 atoms): 327 to 2,294 s each on 8 vCPUs (AMD EPYC, Intel Xeon).", "r²SCAN saddle search and single point, in our DFT code, 3 runs (177 atoms): 294 to 411 s each on 8 vCPUs (AMD EPYC).", "single points in HSE06, DD-PBE0, HISS, with the search for lower states, in our DFT code, 6 runs (177 atoms): 40 to 47 s each on one H200.", "HSE06 saddle search and single point, in our DFT code, 3 runs (177 atoms): 31 to 39 s each on one H200.", "r²SCAN relaxation and single point, in our DFT code, 3 runs (177 atoms): 247 to 479 s each on 8 vCPUs (AMD EPYC).", "HSE06 relaxation and single point, in our DFT code, 3 runs (177 atoms): 22 to 23 s each on one H200.", "the whole cell's rough r²SCAN force constants, by finite differences, in our DFT code, 4 runs (177 atoms): 193 to 248 s each on one H200."]}